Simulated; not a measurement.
{"material": "Pca2₁ Bi₂MoO₆(120) on Cmcm InPO₄(010)", "family": "junctions of semiconductors and insulators", "design": {"substrate": "InPO4", "film": "Bi2MoO6", "fit": 1}, "method": "One abrupt interface between two stoichiometric slabs in vacuum, at 0 K, with the film strained to the substrate. Indices are on the axes of each space group's standard setting. Each crystal was relaxed beforehand in r²SCAN+rVV10 in VASP. The learned potential PET-MAD ranked its faces and endings, and with D3 chose the arrangement, and but for magnetic metals and some other magnets set the film's thinning and inner displacements and each slab's far face, which DFT holds as they are. r²SCAN+rVV10 in our DFT code (PAW, 480 eV, dipole correction) relaxed up to 6 Å on each side of the interface, and the same atoms of each slab alone, for up to three pairs of endings. The values are those of the pair with the highest work of separation less the cost of its two cuts, which is the potential's less what the bare slabs gain in DFT. Band edges are those of the unstrained bulk crystals in HSE06, plus any spin–orbit shift from r²SCAN in VASP, lined up by the atoms' potentials in each slab's middle, and followed to the interface along any field there.", "check_against_measurements": {"summary": "The valence offsets were compared with published measurements on 103 pairs, whatever face was measured, and the conduction offsets on 40, many of them derived from measured gaps. They were 0.91 and 0.93 eV off (root mean square). Half of the valence offsets were within 0.38 eV, but 19 missed by over 1 eV, and the worst by 3.9 eV. Sorted afterwards, those with a face that is said to be made neutral by a partly filled plane, or with a warning of a field, did no better than predicting no change, and those with a gap of over 6 eV were about 1.2 eV off. The work and the dipole are unchecked. About a fifth of the library was added after this comparison: most of its magnets, ordered alloys and semimetals, every crystal of over 24 atoms, and those with Pr, Nd or a noble gas.", "properties": {"valence offset": {"bar": "missed, with a mean error in a change of 0.92 eV, against a bar of 0.35 and 1.76 for predicting no change", "least_change_taken_as_resolved": "0.95 eV"}, "conduction offset": {"bar": "missed, with a mean error in a change of 0.70 eV, against a bar of 0.35 and 1.42 for predicting no change", "least_change_taken_as_resolved": "0.95 eV"}}}, "warnings": ["Only those faces of Bi₂MoO₆ that have small cells were tried, so it may have one of lower energy.", "Nothing tests how far the two crystals would react in time, or whether this interface could be grown. Other faces, endings or oxygen contents can give very different values."], "caution": "Some of these results are doubtful; see the notes after them.", "substrate": {"formula": "InPO4", "space_group": "Cmcm", "lattice_lengths_A": [5.329, 7.944, 6.783], "face": "(010)", "cells_in_the_ending": 1, "outer_planes_before_relaxing": "O₂, P at 0.8 Å, In₂O₂ at 1.8 Å, O₂ at 2.2 Å", "on_the_relaxed_bare_face": "each element's outermost atom lies at a depth of 0.0 Å for O, 1.0 Å for P and 2.0 Å for In", "hse06_gap_eV": 4.53, "r2scan_rvv10_gap_without_spin_orbit_coupling_eV": 3.34, "spin_orbit_coupling_included": true, "bare_ionisation_energy_eV": 9.99, "bare_electron_affinity_eV": 5.46}, "film": {"formula": "Bi2MoO6", "space_group": "Pca2_1", "lattice_lengths_A": [5.474, 16.184, 5.473], "face": "(120)", "cells_in_the_ending": 1, "outer_planes_before_relaxing": "O₂, Mo at 1.0 Å, Bi₂O at 1.7 Å, O₇ at 2.1 Å (the cut goes through a plane of O₉, and leaves it partly filled, with O₂)", "on_the_relaxed_bare_face": "each element's outermost atom lies at a depth of 0.0 Å for O, 1.5 Å for Mo and 2.3 Å for Bi", "note": "The lattice lengths are the unstrained crystal's, and the bare levels the strained film's.", "hse06_gap_eV": 3.05, "r2scan_rvv10_gap_without_spin_orbit_coupling_eV": 2.25, "spin_orbit_coupling_included": true, "bare_ionisation_energy_eV": 7.38, "bare_electron_affinity_eV": 4.34}, "fit": "1 cell of Bi₂MoO₆(120) on 3 of InPO₄(010), with [001] along [100], in 108.4 Å² and 324 atoms; the film is strained by +4.2% and −2.6% in the plane and −0.2% along its normal", "values": {"valence_offset_eV": 1.98, "conduction_offset_eV": 0.5, "work_of_separation_J_per_m2": 0.85, "shortest_distance_across_A": 2.03, "interface_dipole_eV": -0.62, "alignment": "staggered (type II), with the lower conduction edge in InPO₄ and the higher valence edge in Bi₂MoO₆"}, "standard_errors": {}, "definitions": {"valence_offset_eV": "The film's valence edge less the substrate's.", "conduction_offset_eV": "The film's conduction edge less the substrate's.", "work_of_separation_J_per_m2": "The energy to part the interface into two relaxed slabs, with the film still strained.", "shortest_distance_across_A": "The shortest distance between an atom of the substrate and one of the film.", "interface_dipole_eV": "How far joining raises the film's levels against the substrate's, from where a common vacuum level puts them."}, "search": ["the learned potential PET-MAD, with D3's dispersion, relaxed 32 placings of 2 pairs of endings, and has a work of separation of 0.93 J/m² for this one", "InPO₄ ends, before relaxing and in one cell of its face, in O₂, P at 0.8 Å, In₂O₂ at 1.8 Å, O₂ at 2.2 Å", "Bi₂MoO₆ ends, before relaxing and in one cell of its face, in O₂, Mo at 1.0 Å, Bi₂O at 1.7 Å, O₇ at 2.1 Å (the cut goes through a plane of O₉, and leaves it partly filled, with O₂)"], "other_endings": ["in the same DFT with Bi₂MoO₆ ending in O₂, Bi at 0.4 Å, Mo at 1.0 Å, BiO at 1.7 Å (the cut goes through a plane of O₉, and leaves it partly filled, with O₂), which ranks 0.16 J/m² behind: valence offset +1.77 eV, conduction offset +0.29 eV, dipole −0.97 eV and work of separation 0.66 J/m², with a bare ionisation energy of 7.25 eV for Bi₂MoO₆ and O–In nearest across (its joined cell's furthest atom, of O, moved 1.75 Å; less sure, for a rearranged joined cell and a slab that may have changed form)"], "bonding": "shortest distance across 2.03 Å (O–In, the film's atom first); contacts within 1.17 times their covalent radii and 0.7 Å of both atoms' shortest: O–In 1.8 per nm² at 2.03–2.05 Å, Bi–O 1.8 per nm² at 2.30–2.36 Å", "structure": {"cell_A": [[5.329, 0.0, 0.0], [0.0, 20.35, 0.0], [0.0, 0.0, 53.76]], "symbols": "O O P O O In In O O P O O O O P O O In In O O P O O O O P O O In In O O P O O O O P O O In In O O P O O O O P O O In In O O P O O O O P O O In In O O P O O O O P O O In In O O P O O O O P O O In In O O P O O O O P O O In In O O P O O O O P O O In In O O P O O O O P O O In In O O P O O O O P O O In In O O P O O O O P O O In In O O P O O O O P O O In In O O P O O O O P O O In In O O P O O O O Mo Bi Bi O O O O O O O O Bi Bi O O Mo Mo O Bi O Bi O O O O O O O O O O Bi Bi Mo Mo Bi Bi O O O O O O O O O O Bi Bi O O Mo Mo O Bi O Bi O O O O O O O O O O Bi Bi Mo Mo Bi Bi O O O O O O O O O O Bi Bi O O Mo Mo O Bi O Bi O O O O O O O O O O Bi Bi Mo Mo Bi Bi O O O O O O O O O O Bi Bi O O Mo Mo O Bi O Bi O O O O O O O O Bi Bi Mo O O", "substrate_atoms": 180, "positions_from_the_learned_potential_A": [[3.4, 3.79, 6.96], [3.39, 6.38, 6.96], [2.89, 5.09, 7.59], [1.31, 5.08, 7.85], [3.7, 5.09, 8.96], [5.06, 3.43, 8.5], [5.05, 20.31, 8.5], [3.81, 1.7, 8.71], [1.2, 1.69, 8.65], [2.5, 1.69, 9.58], [2.55, 2.97, 10.38], [2.55, 0.42, 10.39], [0.04, 3.78, 10.54], [0.04, 6.4, 10.54], [0.01, 5.09, 11.3], [4.06, 5.09, 12.21], [1.27, 5.09, 12.21], [2.66, 3.39, 12.44], [2.66, 0.0, 12.44], [1.27, 1.7, 12.68], [4.06, 1.7, 12.68], [0.0, 1.7, 13.59], [0.0, 2.99, 14.37], [0.0, 0.41, 14.37], [2.66, 3.8, 14.48], [2.66, 6.38, 14.48], [2.66, 5.09, 15.27], [1.39, 5.09, 16.18], [3.94, 5.09, 16.18], [0.0, 3.39, 16.41], [0.0, 0.0, 16.41], [3.94, 1.7, 16.65], [1.39, 1.7, 16.65], [2.66, 1.7, 17.56], [2.66, 2.99, 18.35], [2.66, 0.41, 18.35], [0.0, 3.8, 18.46], [0.0, 6.38, 18.46], [0.0, 5.09, 19.24], [4.06, 5.09, 20.15], [1.27, 5.09, 20.15], [2.66, 3.39, 20.39], [2.66, 0.0, 20.39], [1.27, 1.7, 20.62], [4.06, 1.7, 20.62], [5.33, 1.63, 21.52], [5.29, 2.76, 22.53], [0.02, 0.22, 22.12], [2.68, 3.87, 22.42], [2.68, 6.46, 22.42], [2.71, 5.16, 23.22], [1.44, 5.18, 24.12], [4.03, 5.2, 24.06], [0.01, 3.46, 24.52], [0.23, 20.27, 24.12], [3.76, 0.48, 24.96], [1.44, 1.56, 24.58], [2.78, 1.53, 25.49], [3.46, 2.89, 25.36], [2.3, 1.09, 26.85], [3.4, 10.57, 6.96], [3.39, 13.17, 6.96], [2.89, 11.87, 7.59], [1.31, 11.87, 7.85], [3.7, 11.87, 8.96], [5.06, 10.21, 8.5], [5.05, 6.75, 8.5], [3.81, 8.48, 8.71], [1.2, 8.48, 8.65], [2.5, 8.48, 9.58], [2.55, 9.76, 10.38], [2.55, 7.2, 10.39], [0.04, 10.56, 10.54], [0.04, 13.18, 10.54], [0.01, 11.87, 11.3], [4.06, 11.87, 12.21], [1.27, 11.87, 12.21], [2.66, 10.17, 12.44], [2.66, 6.78, 12.44], [1.27, 8.48, 12.68], [4.06, 8.48, 12.68], [0.0, 8.48, 13.59], [0.0, 9.77, 14.37], [0.0, 7.19, 14.37], [2.66, 10.58, 14.48], [2.66, 13.16, 14.48], [2.66, 11.87, 15.27], [1.39, 11.87, 16.18], [3.94, 11.87, 16.18], [0.0, 10.17, 16.41], [0.0, 6.78, 16.41], [3.94, 8.48, 16.65], [1.39, 8.48, 16.65], [2.66, 8.48, 17.56], [2.66, 9.77, 18.35], [2.66, 7.19, 18.35], [0.0, 10.58, 18.46], [0.0, 13.16, 18.46], [0.0, 11.87, 19.24], [4.06, 11.87, 20.15], [1.27, 11.87, 20.15], [2.66, 10.17, 20.39], [2.66, 6.78, 20.39], [1.27, 8.48, 20.62], [4.06, 8.48, 20.62], [5.33, 8.54, 21.5], [5.29, 9.92, 22.13], [0.03, 7.35, 22.42], [2.55, 10.66, 22.49], [2.69, 13.23, 22.47], [2.65, 11.95, 23.27], [1.37, 12.01, 24.24], [4.0, 11.88, 24.1], [0.08, 10.26, 24.13], [0.07, 6.89, 24.42], [4.04, 8.67, 24.61], [1.45, 8.74, 24.69], [2.78, 8.79, 25.57], [2.88, 10.19, 26.16], [2.76, 7.61, 26.47], [3.4, 17.36, 6.96], [3.39, 19.95, 6.96], [2.89, 18.65, 7.59], [1.31, 18.65, 7.85], [3.7, 18.66, 8.96], [5.06, 17.0, 8.5], [5.05, 13.53, 8.5], [3.81, 15.26, 8.71], [1.2, 15.26, 8.65], [2.5, 15.26, 9.58], [2.55, 16.54, 10.38], [2.55, 13.98, 10.39], [0.04, 17.34, 10.54], [0.04, 19.96, 10.54], [0.01, 18.65, 11.3], [4.06, 18.65, 12.21], [1.27, 18.65, 12.21], [2.66, 16.96, 12.44], [2.66, 13.57, 12.44], [1.27, 15.26, 12.68], [4.06, 15.26, 12.68], [0.0, 15.26, 13.59], [0.0, 16.55, 14.37], [0.0, 13.97, 14.37], [2.66, 17.36, 14.48], [2.66, 19.94, 14.48], [2.66, 18.65, 15.27], [1.39, 18.65, 16.18], [3.94, 18.65, 16.18], [0.0, 16.96, 16.41], [0.0, 13.57, 16.41], [3.94, 15.26, 16.65], [1.39, 15.26, 16.65], [2.66, 15.26, 17.56], [2.66, 16.55, 18.35], [2.66, 13.97, 18.35], [0.0, 17.36, 18.46], [0.0, 19.94, 18.46], [0.0, 18.65, 19.24], [4.06, 18.65, 20.15], [1.27, 18.65, 20.15], [2.66, 16.96, 20.39], [2.66, 13.57, 20.39], [1.27, 15.26, 20.62], [4.06, 15.26, 20.62], [5.33, 15.31, 21.51], [0.0, 16.68, 22.17], [0.03, 14.13, 22.47], [2.61, 17.28, 22.51], [2.73, 19.84, 22.46], [2.89, 18.58, 23.27], [1.69, 18.62, 24.37], [4.27, 18.49, 23.99], [0.47, 16.88, 24.15], [5.18, 13.69, 24.52], [4.11, 15.72, 24.63], [1.58, 15.16, 24.89], [3.01, 15.25, 25.7], [2.83, 16.19, 26.83], [3.54, 13.82, 25.93], [1.57, 0.83, 45.94], [3.62, 2.46, 46.8], [3.02, 1.66, 45.43], [0.65, 16.1, 44.55], [3.59, 5.93, 44.66], [3.99, 0.33, 44.66], [4.05, 14.2, 44.76], [1.53, 5.16, 44.39], [5.04, 2.98, 44.6], [4.7, 17.75, 44.39], [2.4, 7.65, 44.19], [4.95, 7.77, 44.29], [1.95, 17.69, 44.11], [0.63, 19.61, 44.14], [3.59, 9.4, 43.95], [2.39, 2.73, 44.02], [1.82, 12.95, 43.77], [0.76, 3.73, 43.47], [3.23, 13.82, 43.27], [4.62, 5.02, 42.88], [0.81, 7.48, 42.51], [5.25, 15.26, 42.63], [3.34, 17.8, 42.46], [4.9, 19.75, 42.17], [2.27, 9.5, 42.2], [4.94, 9.53, 42.2], [2.22, 19.75, 42.14], [2.55, 15.33, 42.49], [4.02, 12.68, 42.09], [2.0, 4.92, 41.91], [0.67, 2.62, 42.03], [3.85, 7.07, 41.57], [1.2, 17.28, 41.46], [0.86, 11.35, 41.64], [3.53, 1.17, 41.7], [0.81, 15.54, 41.05], [3.46, 5.27, 41.01], [0.8, 19.43, 40.37], [3.44, 9.04, 40.38], [3.91, 3.59, 40.48], [1.38, 13.87, 40.53], [3.87, 18.25, 40.06], [4.76, 15.76, 39.99], [1.31, 8.12, 40.03], [0.04, 5.67, 39.92], [4.89, 0.93, 39.94], [2.29, 11.11, 39.93], [4.96, 11.14, 39.84], [2.2, 0.98, 39.83], [0.75, 2.75, 39.59], [3.49, 12.93, 39.57], [2.69, 5.89, 39.54], [2.1, 16.23, 39.38], [0.82, 6.8, 38.81], [3.48, 17.06, 38.68], [4.76, 7.64, 38.11], [0.82, 10.93, 37.91], [0.02, 17.99, 37.96], [3.41, 0.76, 37.9], [4.87, 2.53, 37.66], [2.29, 12.73, 37.64], [4.96, 12.76, 37.56], [2.22, 2.58, 37.56], [2.7, 18.2, 37.57], [3.98, 15.75, 37.45], [2.1, 8.11, 37.51], [1.21, 5.62, 37.43], [3.98, 10.09, 37.24], [1.21, 20.32, 37.12], [0.82, 14.61, 37.15], [3.41, 4.46, 37.12], [0.82, 18.61, 36.5], [3.49, 8.46, 36.47], [0.73, 2.24, 35.84], [3.48, 12.45, 35.81], [3.88, 6.75, 35.84], [1.32, 16.98, 35.72], [3.87, 1.09, 35.53], [4.76, 18.95, 35.46], [1.31, 11.31, 35.5], [0.04, 8.86, 35.4], [4.89, 4.13, 35.41], [2.29, 14.3, 35.4], [4.96, 14.33, 35.32], [2.2, 4.18, 35.3], [0.75, 5.94, 35.06], [3.49, 16.13, 35.04], [2.69, 9.08, 35.01], [2.1, 19.42, 34.86], [0.82, 9.99, 34.28], [3.48, 20.26, 34.15], [4.76, 10.84, 33.58], [0.82, 14.12, 33.38], [0.02, 0.83, 33.43], [3.41, 3.96, 33.37], [4.87, 5.73, 33.13], [2.29, 15.92, 33.12], [4.94, 15.9, 33.05], [2.21, 5.75, 33.04], [2.74, 1.04, 33.02], [4.01, 18.92, 32.99], [2.08, 11.37, 33.05], [1.24, 8.82, 32.95], [4.04, 13.24, 32.48], [1.31, 3.06, 32.39], [0.81, 17.85, 32.57], [3.45, 7.69, 32.6], [0.87, 1.34, 31.96], [3.41, 11.58, 31.9], [0.83, 5.62, 31.24], [3.5, 15.6, 31.28], [3.74, 9.83, 31.47], [1.25, 19.89, 31.44], [3.66, 4.11, 30.93], [4.93, 1.6, 30.78], [1.31, 14.45, 30.82], [5.17, 11.78, 30.51], [4.89, 7.38, 30.86], [2.27, 17.42, 30.72], [4.95, 17.45, 30.77], [2.24, 7.36, 30.86], [0.66, 9.34, 30.5], [3.45, 19.37, 30.48], [2.5, 12.0, 30.42], [2.3, 1.52, 30.24], [0.55, 13.23, 29.68], [3.15, 3.03, 29.57], [4.46, 14.1, 29.19], [0.85, 17.56, 28.91], [4.29, 4.92, 28.48], [3.36, 7.5, 28.84], [4.71, 9.39, 28.72], [2.11, 19.28, 28.76], [4.86, 19.25, 28.68], [2.1, 9.33, 28.8], [1.7, 3.69, 28.81], [4.23, 2.38, 28.38], [1.28, 12.77, 28.16], [1.43, 6.19, 28.64], [0.82, 0.71, 28.52], [3.32, 10.95, 28.28], [0.43, 5.14, 27.58], [0.77, 3.8, 26.41], [5.31, 6.41, 26.4]], "relaxed_positions_A": [[3.4, 3.79, 6.96], [3.39, 6.38, 6.96], [2.89, 5.09, 7.59], [1.31, 5.08, 7.85], [3.7, 5.09, 8.96], [5.06, 3.43, 8.5], [5.05, 20.31, 8.5], [3.81, 1.7, 8.71], [1.2, 1.69, 8.65], [2.5, 1.69, 9.58], [2.55, 2.97, 10.38], [2.55, 0.42, 10.39], [0.04, 3.78, 10.54], [0.04, 6.4, 10.54], [0.01, 5.09, 11.3], [4.06, 5.09, 12.21], [1.27, 5.09, 12.21], [2.66, 3.39, 12.44], [2.66, 0.0, 12.44], [1.27, 1.7, 12.68], [4.06, 1.7, 12.68], [0.0, 1.7, 13.59], [0.0, 2.99, 14.37], [0.0, 0.41, 14.37], [2.66, 3.8, 14.48], [2.66, 6.38, 14.48], [2.66, 5.09, 15.27], [1.39, 5.09, 16.18], [3.94, 5.09, 16.18], [0.0, 3.39, 16.41], [0.0, 0.0, 16.41], [3.94, 1.7, 16.65], [1.39, 1.7, 16.65], [2.66, 1.7, 17.56], [2.66, 2.99, 18.35], [2.66, 0.41, 18.35], [0.0, 3.8, 18.46], [0.0, 6.38, 18.46], [0.0, 5.09, 19.24], [4.06, 5.09, 20.15], [1.27, 5.09, 20.15], [2.66, 3.39, 20.39], [2.66, 0.0, 20.39], [1.27, 1.7, 20.62], [4.06, 1.7, 20.62], [5.33, 1.64, 21.54], [5.29, 2.79, 22.51], [0.02, 0.24, 22.14], [2.68, 3.87, 22.4], [2.68, 6.45, 22.4], [2.71, 5.16, 23.21], [1.44, 5.18, 24.11], [4.02, 5.2, 24.05], [0.01, 3.47, 24.54], [0.22, 20.29, 24.16], [3.72, 0.46, 24.91], [1.44, 1.59, 24.52], [2.76, 1.53, 25.47], [3.45, 2.88, 25.34], [2.25, 1.07, 26.8], [3.4, 10.57, 6.96], [3.39, 13.17, 6.96], [2.89, 11.87, 7.59], [1.31, 11.87, 7.85], [3.7, 11.87, 8.96], [5.06, 10.21, 8.5], [5.05, 6.75, 8.5], [3.81, 8.48, 8.71], [1.2, 8.48, 8.65], [2.5, 8.48, 9.58], [2.55, 9.76, 10.38], [2.55, 7.2, 10.39], [0.04, 10.56, 10.54], [0.04, 13.18, 10.54], [0.01, 11.87, 11.3], [4.06, 11.87, 12.21], [1.27, 11.87, 12.21], [2.66, 10.17, 12.44], [2.66, 6.78, 12.44], [1.27, 8.48, 12.68], [4.06, 8.48, 12.68], [0.0, 8.48, 13.59], [0.0, 9.77, 14.37], [0.0, 7.19, 14.37], [2.66, 10.58, 14.48], [2.66, 13.16, 14.48], [2.66, 11.87, 15.27], [1.39, 11.87, 16.18], [3.94, 11.87, 16.18], [0.0, 10.17, 16.41], [0.0, 6.78, 16.41], [3.94, 8.48, 16.65], [1.39, 8.48, 16.65], [2.66, 8.48, 17.56], [2.66, 9.77, 18.35], [2.66, 7.19, 18.35], [0.0, 10.58, 18.46], [0.0, 13.16, 18.46], [0.0, 11.87, 19.24], [4.06, 11.87, 20.15], [1.27, 11.87, 20.15], [2.66, 10.17, 20.39], [2.66, 6.78, 20.39], [1.27, 8.48, 20.62], [4.06, 8.48, 20.62], [5.33, 8.53, 21.52], [5.29, 9.91, 22.16], [0.02, 7.32, 22.41], [2.55, 10.65, 22.46], [2.66, 13.23, 22.46], [2.63, 11.94, 23.26], [1.36, 11.99, 24.22], [3.98, 11.88, 24.07], [0.03, 10.23, 24.17], [0.07, 6.88, 24.44], [4.01, 8.63, 24.55], [1.43, 8.72, 24.67], [2.76, 8.77, 25.55], [2.9, 10.18, 26.12], [2.74, 7.59, 26.45], [3.4, 17.36, 6.96], [3.39, 19.95, 6.96], [2.89, 18.65, 7.59], [1.31, 18.65, 7.85], [3.7, 18.66, 8.96], [5.06, 17.0, 8.5], [5.05, 13.53, 8.5], [3.81, 15.26, 8.71], [1.2, 15.26, 8.65], [2.5, 15.26, 9.58], [2.55, 16.54, 10.38], [2.55, 13.98, 10.39], [0.04, 17.34, 10.54], [0.04, 19.96, 10.54], [0.01, 18.65, 11.3], [4.06, 18.65, 12.21], [1.27, 18.65, 12.21], [2.66, 16.96, 12.44], [2.66, 13.57, 12.44], [1.27, 15.26, 12.68], [4.06, 15.26, 12.68], [0.0, 15.26, 13.59], [0.0, 16.55, 14.37], [0.0, 13.97, 14.37], [2.66, 17.36, 14.48], [2.66, 19.94, 14.48], [2.66, 18.65, 15.27], [1.39, 18.65, 16.18], [3.94, 18.65, 16.18], [0.0, 16.96, 16.41], [0.0, 13.57, 16.41], [3.94, 15.26, 16.65], [1.39, 15.26, 16.65], [2.66, 15.26, 17.56], [2.66, 16.55, 18.35], [2.66, 13.97, 18.35], [0.0, 17.36, 18.46], [0.0, 19.94, 18.46], [0.0, 18.65, 19.24], [4.06, 18.65, 20.15], [1.27, 18.65, 20.15], [2.66, 16.96, 20.39], [2.66, 13.57, 20.39], [1.27, 15.26, 20.62], [4.06, 15.26, 20.62], [5.33, 15.3, 21.52], [0.01, 16.67, 22.18], [0.01, 14.1, 22.44], [2.62, 17.29, 22.49], [2.71, 19.84, 22.44], [2.88, 18.58, 23.26], [1.67, 18.61, 24.34], [4.26, 18.5, 23.98], [0.43, 16.89, 24.17], [5.19, 13.68, 24.5], [4.08, 15.7, 24.56], [1.55, 15.15, 24.84], [2.99, 15.24, 25.65], [2.81, 16.21, 26.75], [3.53, 13.81, 25.88], [1.56, 0.84, 45.94], [3.61, 2.47, 46.8], [3.01, 1.67, 45.43], [0.64, 16.11, 44.55], [3.58, 5.94, 44.67], [3.98, 0.34, 44.66], [4.04, 14.21, 44.76], [1.51, 5.17, 44.4], [5.03, 2.99, 44.6], [4.69, 17.76, 44.39], [2.39, 7.66, 44.19], [4.94, 7.78, 44.3], [1.94, 17.7, 44.11], [0.61, 19.62, 44.14], [3.58, 9.4, 43.95], [2.38, 2.74, 44.02], [1.81, 12.96, 43.77], [0.75, 3.74, 43.47], [3.22, 13.83, 43.27], [4.6, 5.03, 42.88], [0.79, 7.48, 42.51], [5.24, 15.27, 42.64], [3.32, 17.81, 42.46], [4.89, 19.76, 42.17], [2.26, 9.51, 42.2], [4.93, 9.54, 42.2], [2.21, 19.76, 42.14], [2.54, 15.34, 42.49], [4.01, 12.69, 42.09], [1.99, 4.93, 41.91], [0.66, 2.63, 42.03], [3.84, 7.08, 41.57], [1.19, 17.29, 41.46], [0.84, 11.36, 41.65], [3.52, 1.18, 41.7], [0.8, 15.55, 41.06], [3.44, 5.28, 41.01], [0.79, 19.44, 40.37], [3.43, 9.05, 40.38], [3.9, 3.6, 40.48], [1.37, 13.88, 40.53], [3.86, 18.26, 40.06], [4.75, 15.77, 39.99], [1.3, 8.13, 40.03], [0.03, 5.68, 39.93], [4.87, 0.94, 39.94], [2.28, 11.12, 39.93], [4.95, 11.15, 39.84], [2.19, 0.99, 39.83], [0.74, 2.76, 39.59], [3.48, 12.94, 39.57], [2.68, 5.9, 39.54], [2.09, 16.24, 39.39], [0.81, 6.81, 38.81], [3.47, 17.07, 38.68], [4.75, 7.65, 38.11], [0.8, 10.94, 37.91], [0.01, 18.0, 37.96], [3.4, 0.77, 37.9], [4.86, 2.54, 37.66], [2.28, 12.74, 37.65], [4.94, 12.77, 37.56], [2.21, 2.59, 37.56], [2.69, 18.21, 37.57], [3.96, 15.76, 37.46], [2.09, 8.12, 37.51], [1.19, 5.63, 37.43], [3.97, 10.1, 37.25], [1.2, 20.33, 37.12], [0.81, 14.62, 37.15], [3.39, 4.47, 37.12], [0.81, 18.62, 36.5], [3.47, 8.47, 36.47], [0.72, 2.25, 35.84], [3.47, 12.46, 35.81], [3.86, 6.76, 35.84], [1.31, 16.99, 35.72], [3.86, 1.1, 35.54], [4.75, 18.96, 35.46], [1.3, 11.32, 35.51], [0.03, 8.87, 35.4], [4.87, 4.14, 35.41], [2.28, 14.31, 35.41], [4.95, 14.34, 35.32], [2.19, 4.19, 35.31], [0.74, 5.95, 35.06], [3.48, 16.14, 35.05], [2.68, 9.09, 35.01], [2.09, 19.43, 34.86], [0.81, 10.0, 34.28], [3.47, 20.27, 34.15], [4.75, 10.85, 33.58], [0.8, 14.13, 33.39], [0.01, 0.84, 33.43], [3.4, 3.97, 33.38], [4.86, 5.74, 33.13], [2.28, 15.93, 33.12], [4.93, 15.9, 33.04], [2.2, 5.76, 33.01], [2.73, 1.03, 33.01], [4.0, 18.91, 32.99], [2.05, 11.39, 33.01], [1.24, 8.82, 32.95], [4.03, 13.24, 32.47], [1.28, 3.07, 32.38], [0.78, 17.87, 32.61], [3.42, 7.69, 32.62], [0.85, 1.35, 31.96], [3.4, 11.59, 31.9], [0.8, 5.63, 31.25], [3.48, 15.61, 31.3], [3.75, 9.84, 31.49], [1.23, 19.9, 31.44], [3.69, 4.09, 30.92], [4.91, 1.58, 30.76], [1.32, 14.45, 30.78], [5.17, 11.79, 30.49], [4.87, 7.39, 30.85], [2.27, 17.45, 30.73], [4.94, 17.48, 30.79], [2.22, 7.39, 30.85], [0.66, 9.35, 30.53], [3.43, 19.39, 30.51], [2.51, 11.98, 30.39], [2.27, 1.54, 30.23], [0.55, 13.24, 29.65], [3.15, 3.04, 29.56], [4.46, 14.1, 29.16], [0.84, 17.57, 28.97], [4.31, 4.92, 28.53], [3.36, 7.53, 28.87], [4.7, 9.42, 28.75], [2.09, 19.3, 28.78], [4.85, 19.26, 28.68], [2.09, 9.35, 28.79], [1.7, 3.73, 28.82], [4.2, 2.37, 28.35], [1.29, 12.75, 28.13], [1.43, 6.22, 28.6], [0.79, 0.7, 28.54], [3.3, 10.98, 28.3], [0.45, 5.12, 27.6], [0.77, 3.77, 26.42], [5.28, 6.36, 26.39]], "largest_force_eV_per_A": 0.058}, "notes_on_the_results": {"warnings": ["Bi₂MoO₆'s bare levels, and so the dipole, are those of its partly filled plane, and may be far from a real surface's. So may the line-up, where the crystals hardly bond.", "The joined cell has rearranged, moving an atom of O in InPO₄ by 1.3 Å and an atom of O in Bi₂MoO₆ by 1.5 Å, and another search could end elsewhere.", "Alone, the slab of Bi₂MoO₆ has rearranged, moving an atom of O by 1.6 Å. Its bare levels are that slab's, and the work is measured against it.", "In the joined cell, through much of the slab of Bi₂MoO₆, some distances between neighbours have changed by about 0.4 Å beyond any strain, so it may no longer have the structure that is named."]}, "run_times": ["structure search with the learned potential PET-MAD and D3 (324 atoms): 1,662 s on 16 vCPUs (AMD EPYC).", "r²SCAN+rVV10 potentials and edges of a bulk crystal in our DFT code, 2 runs (12 to 36 atoms): 8 to 11 s each on 16 vCPUs (AMD EPYC).", "HSE06 band edges of a bulk crystal in our DFT code (12 atoms): 18 s on 16 vCPUs (AMD EPYC).", "HSE06 band edges of a bulk crystal in our DFT code (36 atoms): 47 s on 60 vCPUs (AMD EPYC).", "r²SCAN+rVV10 relaxation of a slab in our DFT code, 2 runs (324 atoms): 1,323 to 1,801 s each on 60 vCPUs (Intel Xeon).", "r²SCAN+rVV10 single point of a slab in our DFT code, 2 runs (324 atoms): 285 to 372 s each on 60 vCPUs (Intel Xeon).", "r²SCAN+rVV10 relaxation of a slab in our DFT code, 3 runs (144 to 180 atoms): 292 to 424 s each on 16 vCPUs (Intel Xeon).", "r²SCAN+rVV10 single point of a slab in our DFT code, 3 runs (144 to 180 atoms): 171 to 178 s each on 16 vCPUs (Intel Xeon)."]}